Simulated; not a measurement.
{"material": "amorphous Ge₂₅Si₇Te₆₈", "family": "chalcogenide glasses", "design": {"Ge": 25, "As": 0, "Sb": 0, "Si": 7, "Ga": 0, "chalcogens": {"Te": 100}}, "nominal_atomic_percent": {"Ge": 25, "Si": 7, "Te": 68.0}, "method": "One small cell of this glass, which a learned potential quenched from the melt. r²SCAN-D3 in the DFT code relaxed the atoms without spin, in a cell whose volume the potential had set, and HSE06 was run on the result. A gap lies between a cell's highest filled and lowest empty levels at Γ. The gap without tail states leaves about four orbitals per hundred atoms out of each band. The formation energy is from the elements' crystals, with no correction. The quench is many orders of magnitude faster than any real melt's, and the glass has no hydrogen or pores, so a deposited film may be denser or lighter. This composition may crystallise or unmix when it is really melted. In tests r²SCAN-D3 lowered the potential's resting cells by 20 to 75 meV/atom, so the potential's structures are approximate.", "check_against_measurements": "None of these values has been checked against measurements.", "atoms_in_the_cell": {"Ge": 20, "Si": 5, "Te": 54}, "shows_crystalline_order": false, "formation_energy_ev_per_atom": 0.054, "r2scan_gap_ev": 0.529, "r2scan_gap_without_tail_states_ev": 1.014, "hse06_gap_ev": 0.82, "hse06_gap_without_tail_states_ev": 1.356, "relaxation": {"converged": true, "steps": 21, "energy_change_ev": -3.062, "largest_force_left_ev_per_angstrom": 0.055}, "structure_from_the_learned_potential": {"cubic_cell_side_angstrom": 14.036, "positions_angstrom": {"Ge": [[13.619, 1.982, 12.993], [6.399, 13.789, 4.747], [12.21, 0.252, 4.319], [11.753, 10.613, 2.656], [9.639, 5.811, 5.581], [6.974, 3.012, 5.605], [11.815, 9.724, 12.529], [0.419, 5.374, 13.866], [8.654, 11.152, 13.922], [4.128, 2.518, 1.966], [10.928, 13.657, 12.095], [12.918, 11.978, 0.795], [4.969, 11.47, 13.36], [4.644, 8.524, 8.896], [5.526, 1.671, 12.543], [0.352, 0.797, 7.511], [12.427, 1.529, 8.975], [13.703, 1.988, 1.442], [3.728, 1.825, 5.661], [1.666, 9.286, 12.77]], "Si": [[11.887, 3.296, 11.98], [6.202, 4.615, 13.542], [8.697, 7.84, 3.187], [6.233, 7.567, 0.536], [0.049, 8.279, 9.458]], "Te": [[3.128, 0.955, 13.491], [9.833, 11.369, 11.27], [8.157, 4.624, 7.332], [7.199, 11.495, 8.007], [1.165, 4.417, 6.956], [6.311, 9.279, 12.71], [6.319, 8.611, 2.817], [3.208, 10.585, 8.204], [11.621, 12.192, 8.398], [1.164, 6.271, 10.52], [10.319, 12.301, 4.044], [8.881, 5.304, 3.145], [6.796, 2.464, 0.752], [10.869, 7.514, 11.262], [7.224, 8.907, 8.978], [11.742, 5.014, 13.803], [13.008, 6.766, 3.558], [10.121, 8.922, 1.342], [1.257, 8.826, 7.241], [0.122, 8.05, 0.456], [12.771, 4.095, 9.766], [11.039, 2.059, 6.718], [11.687, 8.006, 8.709], [3.333, 3.273, 8.367], [4.326, 5.9, 0.628], [5.538, 3.932, 11.222], [13.58, 13.668, 11.912], [9.792, 1.949, 11.521], [11.441, 2.317, 2.624], [4.782, 4.01, 4.423], [6.923, 14.032, 11.112], [13.703, 12.479, 6.538], [4.732, 12.363, 10.9], [6.092, 0.965, 7.091], [8.244, 1.442, 3.883], [2.513, 0.65, 8.93], [9.363, 8.408, 5.544], [9.524, 13.867, 7.558], [1.216, 3.99, 2.129], [13.251, 9.376, 4.401], [0.83, 2.205, 5.267], [10.494, 13.315, 0.644], [0.306, 13.64, 2.451], [6.579, 12.665, 0.959], [0.069, 10.406, 10.855], [12.181, 5.241, 5.761], [2.61, 11.137, 0.33], [1.833, 3.08, 12.178], [8.181, 6.174, 13.692], [6.729, 11.228, 5.297], [4.116, 0.12, 3.425], [4.505, 6.501, 7.199], [3.321, 7.821, 5.164], [3.501, 7.781, 11.309]]}}, "structure_relaxed_by_dft": {"cubic_cell_side_angstrom": 14.036, "positions_angstrom": {"Ge": [[13.644, 2.117, 13.109], [6.338, 13.874, 4.719], [11.976, 0.355, 4.281], [11.853, 10.7, 2.709], [9.748, 6.088, 5.597], [7.083, 3.004, 5.108], [12.139, 10.179, 12.62], [0.239, 5.581, 13.995], [8.772, 11.147, 13.918], [3.861, 2.324, 2.142], [11.007, 13.694, 12.157], [12.964, 11.838, 0.704], [5.092, 11.037, 13.858], [4.173, 8.535, 8.215], [5.331, 1.398, 12.204], [0.559, 1.045, 7.548], [12.534, 1.425, 9.081], [13.552, 2.206, 1.577], [3.724, 1.927, 6.121], [1.989, 8.741, 13.311]], "Si": [[11.865, 3.394, 12.123], [5.817, 4.357, 13.525], [8.576, 7.967, 3.23], [6.064, 7.28, 0.65], [0.149, 8.35, 9.607]], "Te": [[2.944, 0.401, 12.503], [10.388, 11.477, 10.906], [8.156, 4.517, 6.95], [6.288, 11.652, 7.779], [1.355, 4.695, 7.26], [6.39, 8.982, 12.894], [6.101, 8.257, 2.954], [3.099, 10.834, 7.621], [12.389, 12.075, 8.49], [1.219, 6.169, 10.369], [10.286, 12.379, 4.038], [9.276, 5.541, 3.113], [6.224, 2.071, 0.579], [11.292, 7.782, 11.857], [6.762, 9.211, 8.814], [11.574, 4.979, 0.028], [13.187, 6.912, 3.901], [10.045, 9.13, 1.464], [1.199, 8.711, 7.336], [13.998, 8.104, 0.912], [12.54, 4.166, 9.822], [10.951, 1.495, 6.682], [11.716, 8.144, 9.168], [4.02, 4.474, 7.685], [3.982, 5.836, 0.397], [5.411, 3.772, 11.112], [13.6, 13.907, 11.807], [9.795, 1.944, 11.748], [11.264, 2.464, 2.747], [5.126, 4.082, 3.78], [6.865, 13.582, 11.148], [13.922, 12.832, 6.266], [4.704, 11.95, 11.384], [6.412, 1.203, 6.995], [8.284, 1.198, 3.582], [2.985, 0.631, 8.399], [9.083, 8.623, 5.587], [9.941, 13.236, 7.713], [0.873, 4.304, 2.327], [13.051, 9.594, 4.703], [0.923, 2.578, 5.416], [10.567, 13.193, 0.657], [0.141, 13.939, 2.751], [6.773, 12.364, 1.281], [0.496, 10.249, 11.283], [12.264, 5.724, 6.232], [2.791, 10.734, 0.903], [1.942, 3.088, 12.496], [7.91, 5.703, 13.954], [6.542, 11.304, 4.971], [3.958, 0.081, 3.674], [4.748, 6.942, 6.08], [2.657, 7.192, 4.481], [3.668, 7.537, 10.586]]}}, "run_times": ["a learned potential's quench at 0.5 K/ps in LAMMPS, 4 melts to a run, 4 runs (400 atoms): 4,126 to 4,350 s each on 4 vCPUs (Intel Xeon).", "a learned potential's quench of 6 small cells in LAMMPS (81 atoms): 146 s on 4 vCPUs (Intel Xeon).", "r²SCAN-D3 relaxation, 6 runs (79 to 81 atoms): 162 to 634 s each on 16 vCPUs (AMD EPYC, Intel Xeon).", "r²SCAN-D3 single point, 6 runs (79 to 81 atoms): 9 to 27 s each on 16 vCPUs (AMD EPYC, Intel Xeon).", "HSE06 single point, 6 runs (79 to 81 atoms): 27 to 53 s each on 16 vCPUs (AMD EPYC, Intel Xeon)."]}